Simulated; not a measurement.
{"formula": "Li4VN3", "space_group": "Ibca", "property": "Bader charges", "method": {"name": "r²SCAN, with Bader's analysis of the density", "program": "our DFT code", "known_error": "In our tests on over 100 crystals, our DFT code's and VASP's mean charges of an element differed by 0.01 e in the median, and by about 0.3 e at most, in perchlorates, where our DFT code's match a calculation with all the electrons."}, "notes": ["Sites are numbered by element in the order of the structure's list, and are given only where an element's atoms differ by 0.05 e or more.", "A Bader charge is not an oxidation state: in a salt it's usually smaller, and in an alloy it also counts how the atoms share the space.", "Our own script averages the atoms' charges, and gives any maximum of the density on a bond between two like atoms of a non-metal or metalloid to those atoms.", "The remaining notes are on the crystal's structure and ground state.", "The gap in r²SCAN is typically 20 to 30% too narrow, by our tests."], "values": {"mean_charges_e": {"Li": 0.86, "V": 1.92, "N": -1.79}, "charges_of_unlike_sites_e": {"N1": -1.74, "N2": -1.81}, "mean_basin_volumes_Å3": {"Li": 3.0, "V": 8.1, "N": 18.3}}, "structure": {"cell": {"a": 4.781, "b": 9.319, "c": 13.487}, "sites": [["Li", "8c", 0.1109, 0, 0.25], ["Li", "8e", 0, 0.25, 0.2244], ["Li", "16f", 0.0384, 0.035, 0.0811], ["V", "8e", 0, 0.25, 0.419], ["N", "8d", 0.25, 0.356, 0], ["N", "16f", 0.1644, 0.1264, 0.8394]], "relaxed_in": "r²SCAN", "starting_structure": "a guess, made by putting other elements into another crystal's structure, and relaxing or resizing it with learned potentials"}, "ground_state": {"method": "r²SCAN", "program": "our DFT code", "energy_above_hull_meV_per_atom": 0, "magnetic_order": "none"}, "run_times": {"this_property": ["Our DFT code, r²SCAN single point with Bader charges (32 atoms, 135 k-points): 14 s on 16 vCPUs (Intel Xeon)."]}}